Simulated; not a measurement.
{"property": "nucleation of a metal on a surface: a small cluster, flat against heaped", "metal": "Pd", "atoms": 3, "substrate": "bare GaAs(110)", "series": ["Pd clusters on bare GaAs(110), by the number of atoms", "Clusters of 3 atoms on bare GaAs(110), by the metal", "Clusters of 3 Pd atoms, by the substrate"], "slab": "The slab was cut from the bulk crystal, with 5 atomic layers and a bare, relaxed back. The lowest 2 are held. Its cell has 60 atoms.", "method": "Plane-wave PAW DFT, with a dipole correction, a 2×2 k-mesh shifted off Γ and 0.03 eV of Gaussian smearing, from which the energies are extrapolated to none. r²SCAN+rVV10 (cutoff 450 eV) chose the structures. PBEsol (420 eV) and rev-vdW-DF2 (420 eV) relaxed those again wherever they give a value, with no wider search. All are on r²SCAN+rVV10's lattice. In the DFT code each final energy had a search for lower electronic states with collinear spins, which doesn't try every magnetic order. There is no spin–orbit, zero-point or thermal term, and no vibrations were calculated. The free atom is in each method's lowest state, which needn't be the real atom's.", "search": "The learned potentials PET-MAD-S v1.6.0 and PET-OMat-S v1.0.0 (with D3) and a third one relaxed 434 random, grown and altered starts, some of them as deep as the lone adatom, and any that split or came within 4.3 Å of its periodic image was dropped. r²SCAN+rVV10 at 450 eV on a 1×1 k-mesh shifted off Γ began to relax 27 of their low structures, and went on with 14, of which 9 had the full settings. A potential also chose some of the relaxations' steps, but every structure here ends on DFT's own forces (at most 0.06 eV/Å, or 0.08 in the other relaxed methods).", "definitions": "A cluster is heaped if an atom sits on top of others, or stands over 1.2 Å above one and clearly further from the slab, so an upright one counts. Any other is called flat, and can be tilted, puckered or even three-dimensional. Either may be a saddle. One under which a bond of the slab has parted counts apart, as reacted. Reactions, alloying and defects weren't searched for. But for their difference, the energies are of the lower of flat and heaped, and a positive binding is a gain.", "known_errors": "This method missed our own marks against measurements. In r²SCAN+rVV10, dimers' binding on metals had a median error of 47% (0.09 eV; always guessing the measured median gives 34%), too strong in 6 of 14, with the right sign in 10 of 11 changes over 0.1 eV. Lone atoms' binding, nearly all on metals, had a median error of 26% (0.53 eV; always guessing the measured median gives 15%), too strong in 21 of 26, with the right sign in 48 of 62 changes over 0.1 eV. Whether the flat cluster of six is the lower gave the observed wetting in 50 of 59 pairs, and wrongly said 'wets' in 9 and 'does not wet' in 0, while guessing that metals alone are wetted gets 50. No nitride, silica or passivated face was among these. A search of twice the effort from another seed, on 25 random pairs of this sort, ended over 0.1 eV lower for 8 of 129 structures and as much higher for 1 (by at most 1.2 eV, or 11% of that one's binding against free atoms). It found 6 forms that the first hadn't, and missed 3. With a denser mesh (and a metal one layer thicker) or a wider sheet, the binding per atom of 12 clusters of four against free atoms moved by at most 0.09 eV (2%). Heaped less flat moved by at most 0.11 eV (10% of its mean size), but for one case whose new search missed the lowest heap, by 2.0 eV.", "doubts": ["Bulk Pd is magnetic in r²SCAN+rVV10, which the real metal isn't.", "Some of these results are doubtful; see the notes after them."], "note": "Its flat form's atoms differ in height by 1.1 Å, so that form isn't a level layer.", "energies_eV": {"binding per atom, against lone adatoms": {"r²SCAN+rVV10": -0.05, "PBEsol": -0.07, "rev-vdW-DF2": -0.03}, "binding of the last atom, against a lone adatom": {"r²SCAN+rVV10": 0.07, "PBEsol": -0.05, "rev-vdW-DF2": 0.12}, "energy per atom over the bulk metal": {"r²SCAN+rVV10": 0.56, "PBEsol": 0.35, "rev-vdW-DF2": 0.48}, "binding per atom, against free atoms": {"r²SCAN+rVV10": 3.88, "PBEsol": 4.09, "rev-vdW-DF2": 3.55}}, "agreement_on_the_sign": {"binding per atom, against lone adatoms": "too close to tell, as a value is within 0.04 eV of zero"}, "changes_of_form": ["Of the heaped structures that r²SCAN+rVV10 followed, 1 became flat and 3 reacted with the surface. So the one that is given may be barely stable, or a saddle."], "reacted_over_the_lowest_intact_in_r²SCAN+rVV10_eV": -0.33, "structures_in_r²SCAN+rVV10": {"surface_cell_ang": [[11.98, 0.0], [0.0, 11.3]], "flat": {"shape": "planar", "raised_atoms": 0, "distances_between_neighbours_ang": [2.78, 2.79], "each_atom's_nearest_in_the_slab_ang": ["Ga 2.46, Ga 2.55, As 2.63, Ga 2.65, As 2.66, As 2.75", "Ga 2.47, Ga 2.54, As 2.63, Ga 2.66, As 2.69, As 2.73", "Ga 2.51, As 2.59, As 2.60"], "heights_over_the_clean_slab's_highest_atom_but_H_ang": [-0.24, -0.22, 0.82], "largest_move_of_a_slab_atom_but_H_ang": 0.72, "bader_charge_e": -0.58, "atoms'_Hirshfeld_moments_muB": [0.0, 0.0, 0.0], "moment_of_the_cell_muB": 0.0, "highest_filled_and_lowest_empty_level_on_the_mesh_from_the_vacuum_eV": [-4.97, -4.02], "binding_within_the_cluster_lifted_off_and_frozen_eV": 2.54, "binding_of_that_frozen_cluster_to_the_slab_eV": 9.09, "distance_to_its_periodic_image_ang": 7.4, "atoms_from_its_middle_ang": ["Pd -2.29 0.39 -0.36", "Pd 2.30 0.40 -0.34", "Pd -0.01 -0.79 0.70"], "nearest_slab_atoms_ang": ["Ga -4.06 2.07 -0.63", "Ga 4.09 2.07 -0.65", "Ga 0.01 1.49 -0.38", "As -1.97 -2.22 -0.18", "As 1.98 -2.21 -0.19", "Ga -1.97 -1.15 -2.50", "Ga 1.99 -1.14 -2.49", "As -4.03 0.25 -2.38", "As 4.05 0.25 -2.38", "As 1.96 3.09 0.01", "As -1.93 3.09 0.02", "Ga 0.00 -3.47 -0.79", "As 0.01 0.27 -2.56"]}, "heaped": {"shape": "planar", "raised_atoms": 1, "distances_between_neighbours_ang": [2.71, 2.89], "each_atom's_nearest_in_the_slab_ang": ["As 2.38, Ga 2.38", "Ga 2.43, As 2.53, Ga 2.54, Ga 2.72, As 2.79", "As 2.44, Ga 2.47, Ga 2.55, As 2.58"], "heights_over_the_clean_slab's_highest_atom_but_H_ang": [1.56, -0.78, -0.19], "largest_move_of_a_slab_atom_but_H_ang": 0.61, "bader_charge_e": -0.65, "atoms'_Hirshfeld_moments_muB": [0.0, 0.0, 0.0], "moment_of_the_cell_muB": 0.0, "highest_filled_and_lowest_empty_level_on_the_mesh_from_the_vacuum_eV": [-4.77, -3.6], "binding_within_the_cluster_lifted_off_and_frozen_eV": 2.55, "binding_of_that_frozen_cluster_to_the_slab_eV": 8.1, "distance_to_its_periodic_image_ang": 8.8, "atoms_from_its_middle_ang": ["Pd 1.54 0.99 1.36", "Pd 0.53 0.06 -0.98", "Pd -2.07 -1.05 -0.39"], "nearest_slab_atoms_ang": ["As 0.55 2.72 0.07", "Ga 2.86 0.99 -0.62", "Ga -1.45 1.33 -0.35", "As -1.16 -0.82 -2.64", "Ga -3.25 -2.13 -2.37", "As -3.15 -3.37 -0.10", "Ga 0.83 -2.22 -2.43", "As 2.78 -0.67 -2.46"]}, "reacted": {"shape": "planar", "distances_between_neighbours_ang": [2.78, 2.79, 2.85], "each_atom's_nearest_in_the_slab_ang": ["Ga 2.46, Ga 2.50, As 2.58, As 2.59, As 2.79", "Ga 2.45, Ga 2.50, As 2.58, As 2.58", "Ga 2.42, Ga 2.42, As 2.57, Ga 2.74, As 2.76, As 2.78"], "heights_over_the_clean_slab's_highest_atom_but_H_ang": [-0.5, -0.49, -0.58], "slab_bonds_parted": {"As–Ga": 1}, "largest_move_of_a_slab_atom_but_H_ang": 1.1, "bader_charge_e": -0.78, "atoms'_Hirshfeld_moments_muB": [0.0, 0.0, 0.0], "moment_of_the_cell_muB": 0.0, "highest_filled_and_lowest_empty_level_on_the_mesh_from_the_vacuum_eV": [-5.25, -4.05], "distance_to_its_periodic_image_ang": 9.0, "atoms_from_its_middle_ang": ["Pd 1.43 -0.80 0.02", "Pd -1.42 -0.80 0.03", "Pd -0.01 1.59 -0.06"], "nearest_slab_atoms_ang": ["Ga 2.08 2.81 0.05", "Ga -2.11 2.80 0.04", "Ga -0.01 -0.41 -1.93", "Ga -1.96 -3.24 0.07", "Ga 1.93 -3.25 0.07", "As -0.02 4.08 0.62", "As -0.01 -2.49 1.37", "As 2.12 0.98 -1.71", "As -2.15 0.97 -1.71", "As 3.92 -1.90 0.63", "As -3.95 -1.89 0.62", "Ga 3.96 -0.66 -1.55", "Ga -4.00 -0.66 -1.55"]}}, "lone_adatom": {"binding_against_the_free_atom_eV": {"r²SCAN+rVV10": 3.93, "PBEsol": 4.16, "rev-vdW-DF2": 3.58}, "in_r²SCAN+rVV10": {"each_atom's_nearest_in_the_slab_ang": ["Ga 2.47, Ga 2.47, Ga 2.59, As 2.68, As 2.75, As 2.75"], "heights_over_the_clean_slab's_highest_atom_but_H_ang": [-0.49], "largest_move_of_a_slab_atom_but_H_ang": 0.17, "bader_charge_e": -0.25, "atoms'_Hirshfeld_moments_muB": [0.0], "moment_of_the_cell_muB": 0.0, "highest_filled_and_lowest_empty_level_on_the_mesh_from_the_vacuum_eV": [-5.28, -3.85]}}, "free_atom's_unpaired_electrons": {"r²SCAN+rVV10": 0.0, "PBEsol": 0.0, "rev-vdW-DF2": 0.0, "HSE06+D3(BJ)": 0.0}, "bulk_metal_cohesive_energy_eV": {"r²SCAN+rVV10": 4.44, "PBEsol": 4.44, "rev-vdW-DF2": 4.02}, "clean_slab_in_r²SCAN+rVV10": {"band_edges_from_the_vacuum_on_a_2x2_mesh_through_Gamma_eV": [-5.17, -4.16]}, "other_runs": "Those of the lone adatom, the clean slab and the other references are in this pair's record of two atoms, and each smaller cluster's in its own.", "notes_on_the_results": {"doubts": ["An atom of the flat cluster of 2 lies 0.9 Å below the slab's highest atom but H, and so in the surface or a hollow of it.", "An atom of the heaped cluster lies 0.8 Å below the slab's highest atom but H, and so in the surface or a hollow of it.", "With 3 Pd, a heaped structure that was about 1.0 eV lower on the rough settings didn't keep that form as it was relaxed further. So the heaped one that is left lies high, and the energies that would rest on it are left out.", "With 3 Pd a reacted structure lies lower in r²SCAN+rVV10, so the intact ones that the energies use are only metastable."]}, "run_times": ["relaxations with a learned potential, and not DFT, 4 runs (63 atoms): 1 to 15 s each on one shared H100.", "search for a cluster's structures on the learned potential PET-MAD-S v1.6.0 (63 atoms): 429 s on 8 vCPUs (AMD EPYC).", "search for a cluster's structures on the learned potential PET-OMat-S v1.0.0 (63 atoms): 404 s on 8 vCPUs (AMD EPYC).", "r²SCAN+rVV10 points of a first look at a cluster, in the DFT code, 13 runs (63 atoms): 98 to 242 s each on 8 vCPUs (AMD EPYC, Intel Xeon).", "r²SCAN+rVV10 points of a first look at a cluster (first steps chosen on PET-MAD-S v1.6.0, corrected to them), in the DFT code, 6 runs (63 atoms): 110 to 371 s each on 8 vCPUs (AMD EPYC, AMD EPYC 9755, Intel Xeon).", "r²SCAN+rVV10 points of a first look at a cluster (first steps chosen on PET-OMat-S v1.0.0, corrected to them), in the DFT code, 7 runs (63 atoms): 126 to 516 s each on 8 vCPUs (AMD EPYC, AMD EPYC 9755, Intel Xeon).", "r²SCAN+rVV10 points that relax a cluster, in the DFT code, 3 runs (63 atoms): 27 to 193 s each on 8 vCPUs (AMD EPYC, Intel Xeon).", "r²SCAN+rVV10 points that relax a cluster (first steps chosen on PET-OMat-S v1.0.0, corrected to them), in the DFT code, 2 runs (63 atoms): 36 to 40 s each on 8 vCPUs (AMD EPYC).", "r²SCAN+rVV10 points that relax a cluster (first steps chosen on PET-MAD-S v1.6.0, corrected to them), in the DFT code, 2 runs (63 atoms): 161 to 192 s each on 8 vCPUs (AMD EPYC, Intel Xeon).", "r²SCAN+rVV10 points that relax a cluster, with the search for lower states, in the DFT code, 7 runs (63 atoms): 237 to 1,087 s each on 16 vCPUs (AMD EPYC, Intel Xeon).", "r²SCAN+rVV10 points that relax a cluster, with the search for lower states (first steps chosen on PET-MAD-S v1.6.0, corrected to them), in the DFT code (63 atoms): 287 s on 16 vCPUs (AMD EPYC).", "r²SCAN+rVV10 points that relax a cluster, with the search for lower states (first steps chosen on PET-OMat-S v1.0.0, corrected to them), in the DFT code (63 atoms): 495 s on 16 vCPUs (AMD EPYC).", "search for a cluster's structures at the lone adatom's depth, on the learned potential PET-MAD-S v1.6.0, 2 runs (63 atoms): 64 to 72 s each on 16 vCPUs (AMD EPYC, Intel Xeon).", "search for a cluster's structures at the lone adatom's depth, on the learned potential PET-OMat-S v1.0.0, 2 runs (63 atoms): 52 to 59 s each on 16 vCPUs (AMD EPYC, Intel Xeon).", "PBEsol points that relax a cluster, with the search for lower states (first steps chosen on PET-OMat-S v1.0.0, corrected to them), in the DFT code (63 atoms): 224 s on 16 vCPUs (Intel Xeon).", "rev-vdW-DF2 points that relax a cluster, with the search for lower states (first steps chosen on PET-OMat-S v1.0.0, corrected to them), in the DFT code (63 atoms): 200 s on 16 vCPUs (AMD EPYC).", "r²SCAN+rVV10 single points of a cluster lifted off its slab, with the search for lower states, in the DFT code, 2 runs (3 atoms): 114 to 172 s each on 8 vCPUs (AMD EPYC, Intel Xeon).", "PBEsol points that relax a cluster, with the search for lower states, in the DFT code (63 atoms): 203 s on 16 vCPUs (AMD EPYC).", "rev-vdW-DF2 points that relax a cluster, with the search for lower states, in the DFT code (63 atoms): 345 s on 16 vCPUs (Intel Xeon)."]}